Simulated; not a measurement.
{"series": "added HX (1.0 per nm², or 1/6 for each (1×1) cell of the unreconstructed face), on bare GaN(10-10)", "what_changes": "the halogen X", "about": "These values are gathered from the members' own records, and the series may have further members that aren't given here. A pair of members is compared in the methods that have both. The methods disagree on it if two put it in opposite orders, each by more than any stated margin, and it's otherwise too close to tell if one is within that margin. Signs are counted likewise. A percentage is null where the mean size is within the margin. Agreement between methods doesn't show that they're right.", "quantities": [{"quantity": "the mean energy of HX(g) → HX(surface, split or whole), in eV", "methods_and_checks": ["r²SCAN+rVV10, on the lowest structures that a search on learned potentials and DFT's relaxations found. A mean or a change counts from the starting surface. RPBE, rev-vdW-DF2 and HSE06 are single points on the r²SCAN+rVV10 structures and lattice, and of those only rev-vdW-DF2 has dispersion. The cell keeps the untreated lattice, so a modified layer can be strained. Energies have no zero-point, thermal or spin–orbit terms, and none is a barrier. These values haven't been checked against measurements."], "members": [{"member": "F", "note": "The added atoms lie on the surface, and break none of its back bonds. Still whole: 0 of the 1 HF.", "r²SCAN+rVV10": -2.81, "RPBE": -2.26, "rev-vdW-DF2": -2.53, "HSE06": -2.62}, {"member": "Cl", "note": "The added atoms lie on the surface, and break none of its back bonds. Still whole: 0 of the 1 HCl.", "r²SCAN+rVV10": -3.15, "RPBE": -2.5, "rev-vdW-DF2": -2.87, "HSE06": -2.95}, {"member": "Br", "note": "The added atoms lie on the surface, and break none of its back bonds. Still whole: 0 of the 1 HBr.", "r²SCAN+rVV10": -3.29, "RPBE": -2.6, "rev-vdW-DF2": -3.0, "HSE06": -3.06}], "agreement": {"margin": 0.03, "all methods": {"on_each_member's_sign": {"agree": 3, "disagree": 0}, "on_each_pair's_order": {"agree": 3, "disagree": 0}}, "RPBE against r²SCAN+rVV10": {"on_each_member's_sign": {"agree": 3, "disagree": 0}, "on_each_pair's_order": {"agree": 3, "disagree": 0}, "mean_difference": 0.63, "mean_absolute_difference_as_percent_of_the_mean_size": 20.4, "mean_absolute_difference_in_changes_between_members_as_percent_of_their_mean_size": 29.2}, "rev-vdW-DF2 against r²SCAN+rVV10": {"on_each_member's_sign": {"agree": 3, "disagree": 0}, "on_each_pair's_order": {"agree": 3, "disagree": 0}, "mean_difference": 0.283, "mean_absolute_difference_as_percent_of_the_mean_size": 9.2, "mean_absolute_difference_in_changes_between_members_as_percent_of_their_mean_size": 2.1}, "HSE06 against r²SCAN+rVV10": {"on_each_member's_sign": {"agree": 3, "disagree": 0}, "on_each_pair's_order": {"agree": 3, "disagree": 0}, "mean_difference": 0.207, "mean_absolute_difference_as_percent_of_the_mean_size": 6.7, "mean_absolute_difference_in_changes_between_members_as_percent_of_their_mean_size": 8.3}}}, {"quantity": "the rise of the vacuum level over the slab's inside, in eV", "methods_and_checks": ["r²SCAN+rVV10, on the lowest structures that a search on learned potentials and DFT's relaxations found. A mean or a change counts from the starting surface. RPBE, rev-vdW-DF2 and HSE06 are single points on the r²SCAN+rVV10 structures and lattice, and of those only rev-vdW-DF2 has dispersion. The cell keeps the untreated lattice, so a modified layer can be strained. Energies have no zero-point, thermal or spin–orbit terms, and none is a barrier. These values haven't been checked against measurements."], "members": [{"member": "F", "r²SCAN+rVV10": 0.45, "RPBE": 0.45, "rev-vdW-DF2": 0.43, "HSE06": 0.49}, {"member": "Cl", "r²SCAN+rVV10": 0.45, "RPBE": 0.47, "rev-vdW-DF2": 0.42, "HSE06": 0.5}, {"member": "Br", "r²SCAN+rVV10": 0.44, "RPBE": 0.45, "rev-vdW-DF2": 0.4, "HSE06": 0.49}], "agreement": {"margin": 0.03, "all methods": {"on_each_member's_sign": {"agree": 3, "disagree": 0}, "on_each_pair's_order": {"agree": 0, "disagree": 0, "too_close_to_tell": 3}}, "RPBE against r²SCAN+rVV10": {"on_each_member's_sign": {"agree": 3, "disagree": 0}, "on_each_pair's_order": {"agree": 0, "disagree": 0, "too_close_to_tell": 3}, "mean_difference": 0.01, "mean_absolute_difference_as_percent_of_the_mean_size": 2.2, "mean_absolute_difference_in_changes_between_members_as_percent_of_their_mean_size": null}, "rev-vdW-DF2 against r²SCAN+rVV10": {"on_each_member's_sign": {"agree": 3, "disagree": 0}, "on_each_pair's_order": {"agree": 0, "disagree": 0, "too_close_to_tell": 3}, "mean_difference": -0.03, "mean_absolute_difference_as_percent_of_the_mean_size": 6.7, "mean_absolute_difference_in_changes_between_members_as_percent_of_their_mean_size": null}, "HSE06 against r²SCAN+rVV10": {"on_each_member's_sign": {"agree": 3, "disagree": 0}, "on_each_pair's_order": {"agree": 0, "disagree": 0, "too_close_to_tell": 3}, "mean_difference": 0.0467, "mean_absolute_difference_as_percent_of_the_mean_size": 10.4, "mean_absolute_difference_in_changes_between_members_as_percent_of_their_mean_size": null}}}]}